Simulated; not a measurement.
{"material": "amorphous Ge₃₁Si₈Se₆₁", "family": "chalcogenide glasses", "design": {"Ge": 31, "As": 0, "Sb": 0, "Si": 8, "Ga": 0, "chalcogens": {"Se": 100}}, "nominal_atomic_percent": {"Ge": 31, "Si": 8, "Se": 61.0}, "method": "One small cell of this glass, which a learned potential quenched from the melt. r²SCAN-D3 in the DFT code relaxed the atoms without spin, in a cell whose volume the potential had set, and HSE06 was run on the result. A gap lies between a cell's highest filled and lowest empty levels at Γ. The gap without tail states leaves about four orbitals per hundred atoms out of each band. The formation energy is from the elements' crystals, with no correction. The quench is many orders of magnitude faster than any real melt's, and the glass has no hydrogen or pores, so a deposited film may be denser or lighter. This composition may crystallise or unmix when it is really melted. In tests r²SCAN-D3 lowered the potential's resting cells by 20 to 75 meV/atom, so the potential's structures are approximate.", "check_against_measurements": "None of these values has been checked against measurements.", "atoms_in_the_cell": {"Ge": 25, "Se": 49, "Si": 7}, "shows_crystalline_order": false, "formation_energy_ev_per_atom": -0.233, "r2scan_gap_ev": 1.067, "r2scan_gap_without_tail_states_ev": 1.807, "hse06_gap_ev": 1.481, "hse06_gap_without_tail_states_ev": 2.296, "relaxation": {"converged": true, "steps": 23, "energy_change_ev": -4.005, "largest_force_left_ev_per_angstrom": 0.054}, "structure_from_the_learned_potential": {"cubic_cell_side_angstrom": 13.354, "positions_angstrom": {"Ge": [[8.786, 10.692, 9.918], [6.41, 12.363, 7.588], [1.248, 6.778, 0.743], [8.713, 5.857, 10.859], [2.635, 5.167, 7.596], [10.866, 5.881, 9.363], [8.259, 4.337, 4.334], [12.211, 2.348, 1.328], [5.622, 8.857, 9.345], [4.985, 3.887, 5.023], [6.907, 7.578, 4.825], [0.739, 0.745, 0.853], [10.331, 6.833, 2.055], [11.376, 11.815, 8.916], [2.351, 0.059, 2.541], [8.073, 9.38, 2.294], [8.629, 4.848, 6.716], [11.169, 11.943, 1.938], [4.304, 9.274, 1.471], [12.611, 4.87, 6.88], [6.897, 8.695, 12.47], [6.685, 5.664, 8.23], [0.519, 5.528, 10.542], [2.282, 6.663, 3.931], [7.865, 1.521, 6.476]], "Se": [[0.718, 4.812, 12.824], [10.627, 6.359, 6.871], [12.512, 3.91, 9.202], [0.615, 8.802, 13.017], [8.03, 2.671, 0.936], [5.822, 1.309, 7.692], [13.319, 10.91, 9.886], [9.295, 8.344, 4.089], [12.713, 3.218, 5.163], [9.573, 2.804, 7.495], [11.337, 0.675, 3.021], [2.471, 10.818, 2.4], [6.32, 5.396, 3.371], [10.099, 10.031, 8.039], [3.356, 8.956, 8.698], [7.644, 7.406, 0.968], [8.109, 3.17, 10.737], [0.956, 6.53, 6.61], [12.524, 7.429, 10.17], [10.26, 4.648, 3.124], [4.777, 3.776, 12.885], [5.402, 10.449, 13.065], [7.665, 2.012, 4.167], [4.655, 5.936, 6.539], [2.802, 5.626, 9.901], [9.081, 8.966, 11.516], [12.226, 10.078, 2.989], [7.287, 8.03, 7.874], [5.88, 9.587, 3.344], [5.496, 7.318, 11.173], [3.637, 6.922, 1.349], [10.352, 5.294, 12.646], [12.871, 12.043, 0.06], [2.469, 2.829, 7.285], [2.777, 4.065, 3.647], [1.302, 10.543, 6.343], [2.098, 1.129, 12.279], [2.796, 12.852, 8.537], [11.098, 1.636, 12.572], [6.371, 11.232, 9.803], [0.097, 6.478, 2.777], [5.787, 0.547, 12.027], [12.366, 13.349, 7.415], [1.832, 0.519, 4.815], [5.039, 11.124, 6.103], [8.899, 11.417, 1.308], [4.496, 0.934, 2.046], [8.532, 12.593, 6.584], [9.888, 12.704, 10.501]], "Si": [[0.744, 11.98, 8.024], [0.451, 10.319, 1.363], [6.674, 2.592, 12.467], [4.117, 1.582, 13.222], [9.488, 3.203, 12.628], [3.255, 10.88, 7.467], [1.6, 2.773, 5.169]]}}, "structure_relaxed_by_dft": {"cubic_cell_side_angstrom": 13.354, "positions_angstrom": {"Ge": [[8.993, 10.268, 9.709], [6.164, 12.927, 7.684], [1.456, 7.045, 0.934], [9.195, 6.125, 10.429], [2.726, 5.044, 7.611], [11.442, 6.094, 9.312], [8.536, 4.631, 4.552], [11.754, 2.306, 1.487], [5.844, 8.598, 9.023], [5.18, 3.661, 5.076], [6.268, 7.96, 4.979], [0.332, 0.723, 0.866], [9.946, 7.423, 2.12], [11.531, 11.79, 9.142], [2.003, 13.238, 2.516], [7.486, 9.579, 2.18], [9.08, 4.854, 6.998], [10.757, 11.876, 2.11], [3.954, 9.785, 0.865], [12.823, 4.122, 6.719], [7.061, 8.451, 12.311], [7.221, 5.432, 8.698], [0.765, 5.48, 10.801], [2.536, 6.559, 4.294], [8.183, 1.668, 6.471]], "Se": [[0.76, 5.055, 13.145], [11.081, 6.243, 6.871], [12.518, 3.995, 9.89], [0.323, 8.873, 13.258], [7.596, 2.946, 0.847], [6.153, 2.211, 7.519], [0.141, 11.114, 10.244], [8.659, 8.685, 4.085], [12.912, 3.336, 4.366], [10.065, 2.721, 7.497], [11.137, 0.536, 3.193], [1.893, 10.837, 2.904], [6.467, 5.626, 3.812], [10.54, 9.916, 7.992], [3.616, 8.836, 8.32], [7.406, 7.389, 1.058], [7.846, 2.903, 10.724], [1.095, 6.32, 6.453], [13.226, 7.524, 9.993], [10.239, 5.192, 3.02], [4.3, 3.498, 12.919], [6.034, 10.448, 12.784], [8.114, 2.327, 4.191], [4.791, 5.593, 6.689], [2.964, 5.095, 9.963], [9.353, 8.509, 11.373], [11.761, 9.979, 3.208], [7.552, 7.73, 7.607], [5.362, 10.002, 3.0], [5.655, 7.134, 10.947], [3.79, 7.246, 1.003], [10.017, 5.356, 12.601], [12.49, 11.938, 0.309], [2.167, 2.775, 7.127], [2.997, 4.09, 3.542], [1.294, 10.577, 6.593], [1.715, 0.748, 12.223], [3.063, 12.721, 8.76], [10.736, 1.589, 12.663], [6.71, 10.763, 9.468], [0.42, 6.917, 3.035], [5.491, 0.461, 11.782], [12.543, 0.055, 7.739], [2.098, 0.526, 4.793], [5.051, 11.457, 5.919], [8.663, 11.334, 1.02], [4.191, 0.368, 1.759], [8.37, 12.711, 6.54], [9.764, 12.309, 10.622]], "Si": [[0.945, 12.028, 8.323], [0.073, 10.257, 1.676], [6.295, 2.515, 12.383], [3.765, 1.252, 13.054], [9.183, 3.22, 12.578], [3.43, 10.917, 7.331], [1.67, 2.758, 4.838]]}}, "run_times": ["a learned potential's quench at 0.5 K/ps in LAMMPS, 4 melts to a run, 4 runs (400 atoms): 6,166 to 7,473 s each on 4 vCPUs (AMD EPYC).", "a learned potential's quench of 6 small cells in LAMMPS (80 atoms): 316 s on 4 vCPUs (AMD EPYC).", "r²SCAN-D3 relaxation, 6 runs (80 to 82 atoms): 162 to 381 s each on 16 vCPUs (AMD EPYC, Intel Xeon).", "r²SCAN-D3 single point, 6 runs (80 to 82 atoms): 9 to 37 s each on 16 vCPUs (AMD EPYC, Intel Xeon).", "HSE06 single point, 6 runs (80 to 82 atoms): 28 to 55 s each on 16 vCPUs (AMD EPYC)."]}